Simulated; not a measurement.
{"material": "P4/mbm YB₄(100) on Pnma PbBi₂S₄(100)", "family": "metals on semiconductors and insulators", "design": {"substrate": "PbBi2S4", "film": "YB4", "fit": 1}, "method": "One abrupt interface between two stoichiometric slabs in vacuum, at 0 K, with the film strained to the substrate. Indices are on the axes of each space group's standard setting. Each crystal was relaxed beforehand in r²SCAN+rVV10 in VASP. The learned potential PET-MAD ranked its faces and endings, and with D3 chose the arrangement, and but for magnetic metals and some other magnets set the film's thinning and inner displacements and each slab's far face, which DFT holds as they are. r²SCAN+rVV10 in our DFT code (PAW, 480 eV, dipole correction) relaxed up to 6 Å on each side of the interface, and the same atoms of each slab alone, for up to three pairs of endings. The values are those of the pair with the highest work of separation less the cost of its two cuts, which is the potential's less what the bare slabs gain in DFT. Band edges are those of the unstrained bulk crystals in HSE06, plus any spin–orbit shift, lined up by the atoms' potentials in each slab's middle, and followed to the interface along any field there. The spin–orbit shifts of PbBi₂S₄ are HSE06's own, on that build. They're how far the whole zone's edges move, against the mean potential, when the coupling is turned on.", "check_against_measurements": {"summary": "The barriers were compared with published measurements on 249 pairs, whatever face was measured and with a pair's two barriers related by its measured gap, and were 0.45 eV off for electrons and 0.53 for holes (root mean square), with the largest misses on wide gaps. Their differences between two substrates under one metal beat predicting none, though for electrons only narrowly without the gaps of over 5 eV, but those between two metals on one substrate didn't: they were 0.44 eV off against 0.38, though 70% of those measured at 0.2 eV or more had the right sign. The works were compared with those of 62 pairs, mostly from liquid drops on ceramics or glass and then raised by 28% (the median by which the solid metals' calculated surface energies exceed their liquids' measured surface tensions), and were 0.76 J/m² too high on average, most of all on nitrides, SiC and diamond, and their differences were worse than predicting none (1.04 against 0.54 J/m²). The dipole is unchecked. Where two metals' barriers were calculated to differ by 0.65 eV or more, the measured difference was typically a third of that, so a ranking of metals is the calculation's, and may not hold in real contacts. The 25 electron barriers that were calculated at 0.6 eV or less, with 1.5 eV or more for holes, were 0.5 eV too low on average. About a fifth of the library was added after this comparison: most of its magnets, ordered alloys and semimetals, every crystal of over 24 atoms, and those with Pr, Nd or a noble gas. Eleven electron barriers with those metals, seven of them Cr's, were then 0.77 eV off, or 0.43 without Cr on BN, which was 2.2 eV too low. Three more were stopped unfinished.", "properties": {"electron barrier": {"bar": "missed, with an error in a change of substrate of 0.63 eV, against a bar of 0.40 and 1.31 for predicting no change", "least_change_taken_as_resolved": "0.65 eV"}, "hole barrier": {"bar": "missed, with an error in a change of substrate of 0.80 eV, against a bar of 0.40 and 1.71 for predicting no change", "least_change_taken_as_resolved": "0.8 eV"}}, "failed": {"a barrier's change between two metals on one substrate": "an error of 0.44 eV, against a bar of 0.40 and 0.38 for predicting no change", "work of separation": "an error in a change of 1.04 J/m², against a bar of 0.45 and 0.54 for predicting no change"}}, "known_limit": "Against measurements of liquid metals on crystals with a gap, this method's works of separation did worse than predicting no change. They are those of ideal, clean faces, and can be many times the measured ones, above all on diamond, SiC and nitrides.", "warnings": ["Only those faces of PbBi₂S₄ that have small cells were tried, so it may have one of lower energy.", "Nothing tests how far the two crystals would react in time, or whether this interface could be grown. Other faces, endings or oxygen contents can give very different values."], "caution": "Some of these results are doubtful; see the notes after them.", "substrate": {"formula": "PbBi2S4", "space_group": "Pnma", "lattice_lengths_A": [11.753, 4.082, 14.526], "face": "(100)", "cells_in_the_ending": 1, "outer_planes_before_relaxing": "S, Bi at 0.7 Å, BiS at 1.2 Å, S at 1.7 Å", "on_the_relaxed_bare_face": "each element's outermost atom lies at a depth of 0.0 Å for S, 0.7 Å for Bi and 4.6 Å for Pb", "hse06_gap_eV": 1.12, "r2scan_rvv10_gap_without_spin_orbit_coupling_eV": 1.34, "spin_orbit_coupling_included": true, "bare_ionisation_energy_eV": 5.64, "bare_electron_affinity_eV": 4.51}, "film": {"formula": "YB4", "space_group": "P4/mbm", "lattice_lengths_A": [7.096, 7.096, 4.013], "face": "(100)", "cells_in_the_ending": 1, "outer_planes_before_relaxing": "YB, B at 0.7 Å, B₃ at 1.2 Å, B at 1.6 Å", "on_the_relaxed_bare_face": "each element's outermost atom lies at a depth of 0.0 Å for B and 0.0 Å for Y", "note": "The lattice lengths are the unstrained crystal's, and the bare levels the strained film's.", "bare_work_function_eV": 3.7}, "fit": "2 cells of YB₄(100) on 1 of PbBi₂S₄(100), with [001] along [010], in 59.3 Å² and 136 atoms; the film is strained by +2.4% and +1.7% in the plane and −0.7% along its normal", "values": {"electron_barrier_eV": null, "hole_barrier_eV": null, "work_of_separation_J_per_m2": 2.23, "shortest_distance_across_A": 1.82, "interface_dipole_eV": null}, "standard_errors": {"electron_barrier_eV": null, "hole_barrier_eV": null, "interface_dipole_eV": null}, "definitions": {"electron_barrier_eV": "The substrate's conduction edge less the Fermi level.", "hole_barrier_eV": "The Fermi level less the substrate's valence edge.", "work_of_separation_J_per_m2": "The energy to part the interface into two relaxed slabs, with the film still strained.", "shortest_distance_across_A": "The shortest distance between an atom of the substrate and one of the film.", "interface_dipole_eV": "How far joining raises the film's levels against the substrate's, from where a common vacuum level puts them.", "standard_errors": "Rough allowances for tied endings, a field in a slab, charge in r²SCAN's bands or a semimetal's gap on the k-mesh. They aren't statistical, and leave out the method's own error."}, "search": ["the learned potential PET-MAD, with D3's dispersion, relaxed 48 placings of 3 pairs of endings, and has a work of separation of 2.32 J/m² for this one", "PbBi₂S₄ ends, before relaxing and in one cell of its face, in S, Bi at 0.7 Å, BiS at 1.2 Å, S at 1.7 Å", "YB₄ ends, before relaxing and in one cell of its face, in YB, B at 0.7 Å, B₃ at 1.2 Å, B at 1.6 Å"], "other_endings": null, "bonding": "shortest distance across 1.82 Å (B–S, the film's atom first); contacts within 1.17 times their covalent radii and 0.7 Å of both atoms' shortest: B–S 3.4 per nm² at 1.82–1.84 Å, B–Bi 3.4 per nm² at 2.42–2.51 Å, Y–S 3.4 per nm² at 2.76–2.77 Å", "structure": {"cell_A": [[4.082, 0.0, 0.0], [0.0, 14.526, 0.0], [0.0, 0.0, 50.4]], "symbols": "S Pb Pb S S Bi Bi S S S S Bi Bi S S Pb Pb S S Bi Bi S S S S Bi Bi S S Pb Pb S S Bi Bi S S S S Bi Bi S S Pb Pb S S Bi Bi S S S S Bi Bi S Y B B B B B B B B Y Y B B B B B B B B Y Y B B B B B B B B Y Y B B B B B B B B Y Y B B B B B B B B Y Y B B B B B B B B Y Y B B B B B B B B Y Y B B B B B B B B Y", "substrate_atoms": 56, "positions_from_the_learned_potential_A": [[3.06, 9.95, 6.55], [1.02, 11.63, 7.33], [3.11, 4.82, 7.02], [1.01, 2.71, 6.95], [1.01, 6.89, 7.94], [3.08, 1.62, 8.65], [3.06, 8.67, 8.81], [3.06, 13.26, 9.1], [3.06, 4.17, 9.66], [1.01, 10.34, 9.81], [1.01, 1.34, 10.53], [1.02, 5.76, 10.64], [1.01, 13.18, 10.95], [3.06, 7.44, 11.75], [3.06, 11.62, 12.61], [1.02, 9.48, 12.73], [3.06, 2.21, 12.78], [1.02, 4.36, 12.89], [1.02, 0.18, 13.76], [3.06, 5.85, 14.49], [3.06, 12.95, 14.9], [3.06, 8.59, 15.06], [3.06, 3.1, 15.49], [1.02, 11.43, 15.9], [1.02, 5.94, 16.32], [1.02, 1.58, 16.48], [1.02, 8.68, 16.89], [3.06, 14.35, 17.63], [3.06, 10.17, 18.49], [1.02, 12.31, 18.6], [3.06, 5.05, 18.66], [1.02, 2.91, 18.77], [1.02, 7.08, 19.63], [3.06, 1.42, 20.37], [3.06, 8.84, 20.78], [3.06, 13.2, 20.94], [3.06, 4.16, 21.36], [1.02, 10.36, 21.77], [1.02, 1.33, 22.19], [1.02, 5.68, 22.36], [1.02, 13.11, 22.77], [3.06, 7.44, 23.5], [3.04, 11.83, 24.45], [1.23, 9.61, 24.73], [3.14, 2.46, 24.22], [1.03, 4.37, 24.68], [0.85, 0.41, 25.57], [3.18, 6.59, 26.05], [2.81, 13.42, 26.57], [3.3, 9.01, 26.73], [3.82, 4.24, 28.14], [0.8, 12.08, 28.12], [1.88, 6.65, 29.26], [1.84, 2.81, 29.07], [1.67, 9.94, 29.27], [2.95, 0.09, 29.24], [4.04, 1.79, 43.8], [2.0, 3.57, 43.85], [2.0, 6.91, 43.02], [2.0, 5.22, 42.99], [0.79, 3.98, 42.68], [3.21, 3.99, 42.68], [2.0, 2.71, 42.29], [2.0, 0.99, 42.03], [2.0, 4.24, 41.39], [4.04, 6.24, 41.39], [4.04, 2.71, 40.37], [2.0, 0.63, 40.33], [2.0, 4.65, 39.72], [2.0, 6.37, 39.36], [3.22, 0.37, 39.11], [0.79, 0.37, 39.11], [2.0, 1.63, 38.83], [2.01, 3.36, 38.5], [2.0, 7.37, 37.86], [4.04, 5.32, 37.83], [4.04, 1.69, 36.86], [2.0, 3.74, 36.83], [2.0, 6.98, 36.18], [2.0, 5.26, 35.84], [0.79, 4.0, 35.58], [3.22, 4.0, 35.57], [2.0, 2.74, 35.32], [1.98, 1.01, 34.99], [2.0, 4.27, 34.33], [4.03, 6.32, 34.32], [4.06, 2.69, 33.28], [2.03, 0.62, 33.33], [1.98, 4.64, 32.62], [1.97, 6.38, 32.39], [3.27, 0.4, 32.14], [0.84, 0.38, 32.04], [2.04, 1.63, 31.84], [1.99, 3.34, 31.5], [1.97, 7.38, 30.92], [3.94, 5.37, 30.64], [4.04, 9.05, 43.8], [2.0, 10.83, 43.85], [2.0, 14.18, 43.02], [2.0, 12.48, 42.99], [0.79, 11.25, 42.68], [3.21, 11.25, 42.68], [2.0, 9.97, 42.29], [2.0, 8.25, 42.03], [2.0, 11.5, 41.39], [4.04, 13.5, 41.39], [4.04, 9.97, 40.37], [2.0, 7.89, 40.33], [2.0, 11.92, 39.72], [2.0, 13.63, 39.36], [3.22, 7.63, 39.11], [0.79, 7.63, 39.11], [2.0, 8.9, 38.83], [2.01, 10.62, 38.5], [2.0, 0.11, 37.86], [4.04, 12.58, 37.83], [4.04, 8.96, 36.86], [2.0, 11.0, 36.83], [2.0, 14.25, 36.18], [2.01, 12.53, 35.85], [0.79, 11.27, 35.58], [3.22, 11.27, 35.58], [2.0, 10.01, 35.32], [2.0, 8.28, 35.0], [2.01, 11.55, 34.34], [4.07, 13.58, 34.32], [4.03, 9.95, 33.3], [1.99, 7.89, 33.34], [2.03, 11.91, 32.63], [2.05, 13.64, 32.32], [3.2, 7.64, 32.09], [0.76, 7.64, 32.1], [1.99, 8.89, 31.84], [1.99, 10.62, 31.55], [2.14, 0.17, 30.89], [4.07, 12.62, 30.71]], "relaxed_positions_A": [[3.06, 9.95, 6.55], [1.02, 11.63, 7.33], [3.11, 4.82, 7.02], [1.01, 2.71, 6.95], [1.01, 6.89, 7.94], [3.08, 1.62, 8.65], [3.06, 8.67, 8.81], [3.06, 13.26, 9.1], [3.06, 4.17, 9.66], [1.01, 10.34, 9.81], [1.01, 1.34, 10.53], [1.02, 5.76, 10.64], [1.01, 13.18, 10.95], [3.06, 7.44, 11.75], [3.06, 11.62, 12.61], [1.02, 9.48, 12.73], [3.06, 2.21, 12.78], [1.02, 4.36, 12.89], [1.02, 0.18, 13.76], [3.06, 5.85, 14.49], [3.06, 12.95, 14.9], [3.06, 8.59, 15.06], [3.06, 3.1, 15.49], [1.02, 11.43, 15.9], [1.02, 5.94, 16.32], [1.02, 1.58, 16.48], [1.02, 8.68, 16.89], [3.06, 14.35, 17.63], [3.06, 10.17, 18.49], [1.02, 12.31, 18.6], [3.06, 5.05, 18.66], [1.02, 2.91, 18.77], [1.02, 7.08, 19.63], [3.06, 1.42, 20.37], [3.06, 8.84, 20.78], [3.06, 13.2, 20.94], [3.06, 4.16, 21.36], [1.02, 10.36, 21.77], [1.02, 1.33, 22.19], [1.02, 5.68, 22.36], [1.02, 13.11, 22.77], [3.06, 7.44, 23.5], [3.01, 11.82, 24.42], [1.13, 9.61, 24.73], [3.17, 2.51, 24.2], [1.04, 4.39, 24.66], [0.75, 0.39, 25.55], [3.11, 6.67, 26.13], [2.76, 13.39, 26.56], [3.17, 9.13, 26.77], [3.84, 4.22, 28.1], [0.7, 12.03, 28.09], [1.93, 6.61, 29.24], [1.84, 2.8, 29.06], [1.49, 9.9, 29.26], [2.95, 0.05, 29.2], [4.07, 1.78, 43.8], [2.03, 3.56, 43.84], [2.03, 6.9, 43.01], [2.02, 5.21, 42.99], [0.82, 3.97, 42.67], [3.24, 3.98, 42.67], [2.03, 2.7, 42.28], [2.03, 0.98, 42.02], [2.03, 4.23, 41.38], [4.07, 6.23, 41.38], [4.07, 2.7, 40.36], [2.03, 0.62, 40.33], [2.03, 4.64, 39.71], [2.03, 6.36, 39.36], [3.24, 0.36, 39.1], [0.81, 0.36, 39.1], [2.03, 1.62, 38.83], [2.03, 3.35, 38.5], [2.03, 7.36, 37.85], [4.07, 5.31, 37.82], [4.07, 1.68, 36.85], [2.03, 3.73, 36.82], [2.03, 6.97, 36.18], [2.03, 5.25, 35.84], [0.82, 3.99, 35.57], [3.24, 3.98, 35.57], [2.03, 2.72, 35.3], [2.01, 0.99, 34.98], [2.03, 4.27, 34.32], [4.06, 6.3, 34.33], [4.09, 2.69, 33.29], [2.05, 0.62, 33.31], [2.02, 4.65, 32.63], [2.01, 6.38, 32.37], [3.3, 0.4, 32.12], [0.86, 0.39, 32.02], [2.06, 1.65, 31.82], [2.02, 3.35, 31.5], [2.0, 7.37, 30.89], [3.97, 5.34, 30.63], [4.07, 9.04, 43.8], [2.03, 10.82, 43.84], [2.03, 14.17, 43.01], [2.02, 12.47, 42.99], [0.82, 11.24, 42.67], [3.24, 11.24, 42.67], [2.03, 9.96, 42.28], [2.03, 8.24, 42.02], [2.03, 11.49, 41.38], [4.07, 13.49, 41.38], [4.07, 9.96, 40.36], [2.03, 7.88, 40.33], [2.03, 11.9, 39.71], [2.03, 13.62, 39.36], [3.24, 7.62, 39.1], [0.81, 7.62, 39.1], [2.03, 8.88, 38.83], [2.03, 10.61, 38.5], [2.03, 0.1, 37.85], [4.07, 12.57, 37.82], [4.07, 8.95, 36.85], [2.03, 10.99, 36.82], [2.03, 14.24, 36.18], [2.04, 12.52, 35.84], [0.82, 11.25, 35.56], [3.25, 11.25, 35.57], [2.03, 9.99, 35.3], [2.03, 8.27, 34.98], [2.05, 11.54, 34.32], [4.08, 13.56, 34.32], [4.06, 9.94, 33.31], [2.02, 7.88, 33.32], [2.09, 11.92, 32.62], [2.08, 13.65, 32.29], [3.23, 7.63, 32.06], [0.8, 7.64, 32.07], [2.03, 8.89, 31.81], [2.01, 10.62, 31.5], [2.17, 0.19, 30.86], [4.13, 12.64, 30.7]], "largest_force_eV_per_A": 0.048}, "notes_on_the_results": {"warnings": ["The joined cell has rearranged, moving an atom of Bi in PbBi₂S₄ by 1.7 Å, and another search could end elsewhere.", "The comparison with measurements had no search of the whole zone, and took every spin–orbit shift from r²SCAN, so it doesn't test how the edges of PbBi₂S₄ are found here."], "why_null": "Values of other_endings, electron_barrier_eV, hole_barrier_eV and interface_dipole_eV that aren't known to be sound are left out."}, "run_times": ["structure search with the learned potential PET-MAD and D3 (136 atoms): 605 s on 16 vCPUs (AMD EPYC).", "r²SCAN+rVV10 potentials and edges of a bulk crystal in our DFT code (28 atoms): 18 s on 16 vCPUs (Intel Xeon).", "HSE06 band edges of a bulk crystal in our DFT code (28 atoms): 17 s on 60 vCPUs (AMD EPYC).", "r²SCAN+rVV10 relaxation of a slab in our DFT code, 7 runs (56 to 136 atoms): 61 to 744 s each on 16 vCPUs (AMD EPYC, Intel Xeon).", "r²SCAN+rVV10 single point of a slab in our DFT code, 7 runs (56 to 136 atoms): 42 to 263 s each on 16 vCPUs (AMD EPYC, Intel Xeon).", "HSE06 band edges of PbBi₂S₄, at listed points and over the zone, in our DFT code (28 atoms): 31 s on 16 vCPUs (AMD EPYC).", "HSE06 band edges of PbBi₂S₄ over the zone, without and with spin–orbit coupling, each started from r²SCAN, in our DFT code (28 atoms): 359 s on 16 vCPUs (Intel Xeon)."]}